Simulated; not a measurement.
{"formula": "TlBa3US6", "space_group": "R-3c", "property": "effective masses", "method": {"name": "r²SCAN+rVV10 without spin–orbit coupling or phonons, as the bare bands' conductivity masses, averaged over each edge's carriers at 300 K", "program": "The DFT code and BoltzTraP2 26.3.1"}, "notes": ["A carrier's mass is the harmonic mean over directions.", "The distance to the next band is the least at one k-point, among the states within 0.1 eV of the edge.", "The moments are held in their order, which a real crystal may have lost at 300 K. Another order, even of nearly the same energy, can halve or double a heavy mass.", "In reality an actinide's 5f bands are much changed by spin–orbit coupling and by correlation, which are left out, so the figures for any edge that is made of them are only a rough guide.", "Coordinates of k are in the reciprocal axes of the conventional cell.", "The remaining notes are on the crystal's structure and ground state.", "A partly filled 5f shell has several states in r²SCAN, and a calculation can end in one that is up to 0.1 eV per atom above the lowest, with another gap and another ranking of the magnetic orders.", "The ground state's moments on uranium are the spins alone, without the orbital moments that spin–orbit coupling brings. The real moments on uranium, and their order, may be quite different, or they may vanish.", "r²SCAN puts the filled 5f levels of uranium too high and the empty ones too low, so the real gap may be much wider than r²SCAN's.", "With spin–orbit coupling a gap in r²SCAN+rVV10 is usually too narrow, so it needn't be nearer the real one than the gap without.", "r²SCAN+rVV10 can choose the wrong magnetic order, or give one to a crystal that really has none."], "caution": "Some of these results are doubtful; see the notes after them.", "structure": {"cell": {"a": 12.04, "c": 15.295}, "sites": [["Tl", "6a", 0, 0, 0.25], ["Ba", "18e", 0.3656, 0, 0.25], ["U", "6b", 0, 0, 0], ["S", "36f", 0.0265, 0.191, 0.4021]], "relaxed_in": "r²SCAN+rVV10", "starting_structure": "a guess, made by putting other elements into another crystal's structure, and relaxing or resizing it with learned potentials"}, "values": {"electron_mass_mₑ": 4.6, "electron_masses_by_direction_mₑ": {"in the ab plane": 5.2, "along c": 3.8}, "electron_density_of_states_mass_mₑ": 9.4, "effective_density_of_conduction_states_at_300_K_per_cm3": 7.3e+20, "conduction_bottom_at": "zone-boundary point k = (0, 0.5, 1)", "distance_to_the_next_conduction_band_of_its_spin_eV": 0.0, "hole_mass_mₑ": 3.0, "hole_masses_by_direction_mₑ": {"in the ab plane": 14, "along c": 1.2}, "hole_density_of_states_mass_mₑ": 4.7, "effective_density_of_valence_states_at_300_K_per_cm3": 2.5e+20, "valence_top_at": "near k = (0, 0, 1)", "distance_to_the_next_valence_band_of_its_spin_eV": 0.21}, "ground_state": {"method": "r²SCAN+rVV10", "program": "dft", "energy_above_hull_meV_per_atom": 0, "magnetic_order": "antiferromagnetic"}, "notes_on_the_results": {"notes": ["The remaining notes are on the crystal's structure and ground state.", "The spins lie 7.4 Å or more apart and hardly couple, so they would be paramagnetic at all but the lowest temperatures."], "on_the_method": {"known_error": "We have no test on magnets or on bands as narrow as its electrons' and holes', whose masses depend strongly on the functional, and whose real carriers often hop as small polarons."}}, "run_times": {"this_property": ["r²SCAN+rVV10 single point with band energies, 6 runs (22 atoms, 54 k-points, spin-polarised): from 32 s (bands at 1 k-point) to 3.7 min (bands at 320 k-points) on 16 vCPUs (Intel Xeon), summing to 10 min.", "BoltzTraP2, band interpolation and Boltzmann transport (22 atoms, 24 bands, 411 irreducible k-points): 6 s on 4 vCPUs (AMD EPYC).", "Together these used 2.7 vCPU-hours."]}}